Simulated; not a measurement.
{"material": "Pmc2₁ AlInN₂(100) [wurtzite (11-20)] on Cmc2₁ SrBi₂Ta₂O₉(100)", "family": "junctions of semiconductors and insulators", "design": {"substrate": "SrBi2Ta2O9", "film": "AlInN2", "fit": 1}, "method": "One abrupt interface between two stoichiometric slabs in vacuum, at 0 K, with the film strained to the substrate. Indices are on the axes of each space group's standard setting. Each crystal was relaxed beforehand in r²SCAN+rVV10 in VASP. The learned potential PET-MAD ranked its faces and endings, and with D3 chose the arrangement, and but for magnetic metals and some other magnets set the film's thinning and inner displacements and each slab's far face, which DFT holds as they are. r²SCAN+rVV10 in our DFT code (PAW, 480 eV, dipole correction) relaxed up to 6 Å on each side of the interface, and the same atoms of each slab alone, for up to three pairs of endings. The values are those of the pair with the highest work of separation less the cost of its two cuts, which is the potential's less what the bare slabs gain in DFT. Band edges are those of the unstrained bulk crystals in HSE06, plus any spin–orbit shift from r²SCAN in VASP, lined up by the atoms' potentials in each slab's middle, and followed to the interface along any field there.", "check_against_measurements": {"summary": "The valence offsets were compared with published measurements on 103 pairs, whatever face was measured, and the conduction offsets on 40, many of them derived from measured gaps. They were 0.91 and 0.93 eV off (root mean square). Half of the valence offsets were within 0.38 eV, but 19 missed by over 1 eV, and the worst by 3.9 eV. Sorted afterwards, those with a face that is said to be made neutral by a partly filled plane, or with a warning of a field, did no better than predicting no change, and those with a gap of over 6 eV were about 1.2 eV off. The work and the dipole are unchecked. About a fifth of the library was added after this comparison: most of its magnets, ordered alloys and semimetals, every crystal of over 24 atoms, and those with Pr, Nd or a noble gas.", "properties": {"valence offset": {"bar": "missed, with a mean error in a change of 0.92 eV, against a bar of 0.35 and 1.76 for predicting no change", "least_change_taken_as_resolved": "0.95 eV"}, "conduction offset": {"bar": "missed, with a mean error in a change of 0.70 eV, against a bar of 0.35 and 1.42 for predicting no change", "least_change_taken_as_resolved": "0.95 eV"}}}, "known_limit": "Our DFT code often warns that a k-mesh, which is shifted off Γ, lacks the crystal's symmetry. For 107 bulk crystals with that warning, the HSE06 gaps were within 0.1 eV of VASP's. Its effect on the slabs is untested.", "warnings": ["Under this face, AlInN₂'s ordered cell has planes with unlike shares of In and Al, where a random alloy's are alike. So its bare levels and the values belong to this ordering and ending, and needn't be the alloy's.", "Only those faces of SrBi₂Ta₂O₉ that have small cells were tried, so it may have one of lower energy.", "AlInN₂ is a small ordered cell, which stands for a crystal whose mixed atoms are usually disordered. Its gap and band edges may differ from a random one's by a few tenths of an eV.", "Nothing tests how far the two crystals would react in time, or whether this interface could be grown. Other faces, endings or oxygen contents can give very different values."], "caution": "Some of these results are doubtful; see the notes after them.", "substrate": {"formula": "SrBi2Ta2O9", "space_group": "Cmc2_1", "lattice_lengths_A": [24.755, 5.533, 5.518], "face": "(100)", "cells_in_the_ending": 1, "outer_planes_before_relaxing": "O₂, Bi₂ at 1.3 Å, O₂ at 2.3 Å (the cut goes through a plane of O₄, and leaves it partly filled, with O₂)", "on_the_relaxed_bare_face": "each element's outermost atom lies at a depth of 0.0 Å for O, 1.1 Å for Bi, 4.2 Å for Ta and 6.3 Å for Sr", "hse06_gap_eV": 3.74, "r2scan_rvv10_gap_without_spin_orbit_coupling_eV": 2.9, "spin_orbit_coupling_included": true, "bare_ionisation_energy_eV": 8.6, "bare_electron_affinity_eV": 4.87}, "film": {"formula": "AlInN2", "space_group": "Pmc2_1", "lattice_lengths_A": [3.288, 5.762, 5.368], "face": "(100)", "cells_in_the_ending": 1, "outer_planes_before_relaxing": "Al₂N₂, In₂N₂ at 1.6 Å", "on_the_relaxed_bare_face": "each element's outermost atom lies at a depth of 0.0 Å for N, 0.3 Å for Al and 1.6 Å for In", "note": "The lattice lengths are the unstrained crystal's, and the bare levels the strained film's.", "hse06_gap_eV": 2.51, "r2scan_rvv10_gap_without_spin_orbit_coupling_eV": 1.75, "spin_orbit_coupling_included": true, "bare_ionisation_energy_eV": 6.77, "bare_electron_affinity_eV": 4.26}, "fit": "1 cell of AlInN₂(100) on 1 of SrBi₂Ta₂O₉(100), with [001] along [001], in 30.5 Å² and 104 atoms; the film is strained by +2.8% and −4.0% in the plane and +0.9% along its normal", "values": {"valence_offset_eV": 0.95, "conduction_offset_eV": -0.27, "work_of_separation_J_per_m2": 3.38, "shortest_distance_across_A": 1.79, "interface_dipole_eV": -0.88, "alignment": "straddling (type I), with the lower conduction edge in AlInN₂ and the higher valence edge in AlInN₂"}, "standard_errors": {}, "definitions": {"valence_offset_eV": "The film's valence edge less the substrate's.", "conduction_offset_eV": "The film's conduction edge less the substrate's.", "work_of_separation_J_per_m2": "The energy to part the interface into two relaxed slabs, with the film still strained.", "shortest_distance_across_A": "The shortest distance between an atom of the substrate and one of the film.", "interface_dipole_eV": "How far joining raises the film's levels against the substrate's, from where a common vacuum level puts them."}, "search": ["the learned potential PET-MAD, with D3's dispersion, relaxed 32 placings of 2 pairs of endings, and has a work of separation of 3.41 J/m² for this one", "SrBi₂Ta₂O₉ ends, before relaxing and in one cell of its face, in O₂, Bi₂ at 1.3 Å, O₂ at 2.3 Å (the cut goes through a plane of O₄, and leaves it partly filled, with O₂)", "AlInN₂ ends, before relaxing and in one cell of its face, in Al₂N₂, In₂N₂ at 1.6 Å", "AlInN₂'s indices are on its ordered cell's axes, and its (100) is the (11-20) face of its parent wurtzite"], "other_endings": ["in the same DFT with AlInN₂ ending in In₂N₂, Al₂N₂ at 1.6 Å, which ranks 1.16 J/m² behind: valence offset +0.77 eV, conduction offset −0.45 eV, dipole −2.10 eV and work of separation 2.21 J/m², with a bare ionisation energy of 5.73 eV for AlInN₂ and In–O nearest across (its joined cell's furthest atom, of Bi, moved 1.03 Å)"], "bonding": "shortest distance across 1.79 Å (Al–O, the film's atom first); contacts within 1.17 times their covalent radii and 0.7 Å of both atoms' shortest: Al–O 6.6 per nm² at 1.79 Å, N–Bi 6.6 per nm² at 2.30 Å", "structure": {"cell_A": [[5.518, 0.0, 0.0], [0.0, 5.533, 0.0], [0.0, 0.0, 57.6]], "symbols": "O O Bi Bi O O Ta Ta O O O O Sr Sr O O O O O O Ta Ta O O Bi Bi O O O O Bi Bi O O Ta Ta O O O O Sr Sr O O O O Ta Ta O O O O Bi Bi O O In In N N Al Al N N In In N N Al Al N N In In N N Al Al N N In In N N Al Al N N In In N N Al Al N N In In N N Al Al N N", "substrate_atoms": 56, "positions_from_the_learned_potential_A": [[1.39, 0.34, 6.79], [4.15, 5.21, 6.79], [5.3, 0.95, 7.9], [2.54, 4.6, 7.89], [2.87, 0.78, 9.2], [0.11, 4.76, 9.2], [2.83, 1.35, 11.0], [0.07, 4.18, 11.0], [4.29, 2.71, 10.94], [1.53, 2.82, 10.95], [1.44, 0.04, 11.46], [4.2, 5.49, 11.46], [2.79, 4.14, 13.08], [0.03, 1.39, 13.08], [0.13, 3.92, 13.08], [2.89, 1.61, 13.08], [4.17, 5.45, 14.79], [1.41, 0.08, 14.79], [1.6, 2.88, 15.18], [4.36, 2.65, 15.18], [0.07, 4.16, 15.18], [2.83, 1.37, 15.18], [0.15, 4.5, 17.03], [2.91, 1.03, 17.03], [2.55, 4.32, 18.03], [5.3, 1.22, 18.03], [1.3, 2.82, 19.24], [4.06, 2.71, 19.24], [4.06, 5.48, 19.3], [1.3, 0.05, 19.3], [5.3, 3.98, 20.51], [2.55, 1.55, 20.51], [2.91, 3.8, 21.51], [0.15, 1.73, 21.51], [2.83, 4.14, 23.36], [0.07, 1.39, 23.36], [4.36, 5.42, 23.36], [1.6, 0.12, 23.36], [1.41, 2.85, 23.75], [4.17, 2.68, 23.75], [2.79, 1.37, 25.46], [0.03, 4.16, 25.46], [0.13, 1.16, 25.46], [2.89, 4.38, 25.46], [4.21, 2.74, 27.12], [1.45, 2.8, 27.12], [0.05, 1.4, 27.55], [2.8, 4.13, 27.55], [1.51, 0.04, 27.56], [4.27, 5.49, 27.56], [0.17, 1.83, 29.38], [2.93, 3.7, 29.38], [2.12, 1.63, 30.61], [4.88, 3.91, 30.61], [4.16, 2.14, 31.57], [1.39, 3.4, 31.57], [5.02, 3.66, 50.76], [2.26, 1.88, 50.76], [1.56, 3.83, 50.81], [4.32, 1.71, 50.8], [2.14, 4.64, 49.22], [4.9, 0.9, 49.22], [4.04, 4.77, 49.24], [1.28, 0.77, 49.24], [4.93, 3.76, 47.55], [2.17, 1.78, 47.55], [1.6, 3.84, 47.54], [4.36, 1.69, 47.54], [2.16, 4.63, 45.89], [4.92, 0.9, 45.89], [4.06, 4.76, 45.89], [1.3, 0.78, 45.89], [4.94, 3.76, 44.23], [2.18, 1.78, 44.23], [1.61, 3.83, 44.23], [4.38, 1.71, 44.23], [2.16, 4.63, 42.57], [4.92, 0.9, 42.57], [4.06, 4.76, 42.57], [1.3, 0.78, 42.57], [4.94, 3.76, 40.92], [2.18, 1.78, 40.92], [1.61, 3.83, 40.92], [4.38, 1.71, 40.91], [2.16, 4.63, 39.26], [4.92, 0.9, 39.26], [4.06, 4.76, 39.26], [1.3, 0.78, 39.26], [4.94, 3.76, 37.6], [2.18, 1.78, 37.6], [1.61, 3.83, 37.6], [4.38, 1.71, 37.6], [2.17, 4.64, 35.97], [4.93, 0.9, 35.97], [4.07, 4.76, 35.92], [1.31, 0.78, 35.92], [4.91, 3.77, 34.22], [2.15, 1.77, 34.22], [1.59, 3.82, 34.36], [4.35, 1.71, 34.36], [2.11, 4.56, 32.72], [4.87, 0.97, 32.72], [3.99, 4.85, 32.51], [1.23, 0.69, 32.51]], "relaxed_positions_A": [[1.39, 0.34, 6.79], [4.15, 5.21, 6.79], [5.3, 0.95, 7.9], [2.54, 4.6, 7.89], [2.87, 0.78, 9.2], [0.11, 4.76, 9.2], [2.83, 1.35, 11.0], [0.07, 4.18, 11.0], [4.29, 2.71, 10.94], [1.53, 2.82, 10.95], [1.44, 0.04, 11.46], [4.2, 5.49, 11.46], [2.79, 4.14, 13.08], [0.03, 1.39, 13.08], [0.13, 3.92, 13.08], [2.89, 1.61, 13.08], [4.17, 5.45, 14.79], [1.41, 0.08, 14.79], [1.6, 2.88, 15.18], [4.36, 2.65, 15.18], [0.07, 4.16, 15.18], [2.83, 1.37, 15.18], [0.15, 4.5, 17.03], [2.91, 1.03, 17.03], [2.55, 4.32, 18.03], [5.3, 1.22, 18.03], [1.3, 2.82, 19.24], [4.06, 2.71, 19.24], [4.06, 5.48, 19.3], [1.3, 0.05, 19.3], [5.3, 3.98, 20.51], [2.55, 1.55, 20.51], [2.91, 3.8, 21.51], [0.15, 1.73, 21.51], [2.83, 4.14, 23.36], [0.07, 1.39, 23.36], [4.36, 5.42, 23.36], [1.6, 0.12, 23.36], [1.41, 2.85, 23.75], [4.17, 2.68, 23.75], [2.79, 1.37, 25.46], [0.03, 4.16, 25.46], [0.13, 1.16, 25.46], [2.89, 4.38, 25.46], [4.2, 2.72, 27.12], [1.44, 2.81, 27.12], [0.05, 1.4, 27.54], [2.81, 4.13, 27.54], [1.53, 0.06, 27.57], [4.29, 5.47, 27.57], [0.17, 1.83, 29.38], [2.93, 3.7, 29.38], [2.12, 1.63, 30.6], [4.88, 3.9, 30.6], [4.15, 2.14, 31.57], [1.39, 3.39, 31.58], [5.04, 3.66, 50.77], [2.28, 1.88, 50.77], [1.57, 3.83, 50.81], [4.33, 1.71, 50.81], [2.15, 4.64, 49.23], [4.91, 0.9, 49.23], [4.05, 4.77, 49.24], [1.29, 0.77, 49.24], [4.94, 3.76, 47.55], [2.18, 1.78, 47.55], [1.62, 3.84, 47.55], [4.38, 1.69, 47.55], [2.17, 4.63, 45.9], [4.93, 0.9, 45.9], [4.07, 4.76, 45.9], [1.31, 0.78, 45.9], [4.96, 3.76, 44.24], [2.2, 1.78, 44.24], [1.63, 3.83, 44.24], [4.39, 1.71, 44.24], [2.17, 4.63, 42.58], [4.93, 0.9, 42.58], [4.07, 4.76, 42.58], [1.31, 0.78, 42.58], [4.96, 3.76, 40.92], [2.2, 1.78, 40.92], [1.63, 3.83, 40.92], [4.39, 1.71, 40.92], [2.17, 4.63, 39.26], [4.93, 0.9, 39.26], [4.07, 4.76, 39.26], [1.31, 0.78, 39.26], [4.96, 3.76, 37.6], [2.2, 1.78, 37.6], [1.63, 3.83, 37.61], [4.39, 1.71, 37.6], [2.18, 4.64, 35.97], [4.94, 0.9, 35.97], [4.08, 4.76, 35.93], [1.32, 0.78, 35.93], [4.92, 3.78, 34.21], [2.16, 1.75, 34.21], [1.6, 3.82, 34.37], [4.36, 1.71, 34.36], [2.12, 4.56, 32.71], [4.88, 0.97, 32.71], [4.0, 4.85, 32.5], [1.24, 0.69, 32.5]], "largest_force_eV_per_A": 0.01}, "notes_on_the_results": {"warnings": ["SrBi₂Ta₂O₉'s bare levels, and so the dipole, are those of its partly filled plane, and may be far from a real surface's. So may the line-up, where the crystals hardly bond."]}, "run_times": ["structure search with the learned potential PET-MAD and D3 (104 atoms): 297 s on 16 vCPUs (AMD EPYC).", "r²SCAN+rVV10 potentials and edges of a bulk crystal in our DFT code, 2 runs (8 to 28 atoms): 5 to 16 s each on 16 vCPUs (AMD EPYC).", "HSE06 band edges of a bulk crystal in our DFT code (28 atoms): 33 s on 60 vCPUs (AMD EPYC).", "HSE06 band edges of a bulk crystal in our DFT code (8 atoms): 9 s on 16 vCPUs (AMD EPYC).", "r²SCAN+rVV10 relaxation of a slab in our DFT code, 5 runs (48 to 104 atoms): 54 to 530 s each on 16 vCPUs (Intel Xeon).", "r²SCAN+rVV10 single point of a slab in our DFT code, 5 runs (48 to 104 atoms): 37 to 214 s each on 16 vCPUs (Intel Xeon)."]}